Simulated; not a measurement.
{"material": "Pa-3 RuTe₂(110) on P2₁/m HfS₃(001)", "family": "junctions of semiconductors and insulators", "design": {"substrate": "HfS3", "film": "RuTe2", "fit": 1}, "method": "One abrupt interface between two stoichiometric slabs in vacuum, at 0 K, with the film strained to the substrate. Indices are on the axes of each space group's standard setting. Each crystal was relaxed beforehand in r²SCAN+rVV10 in VASP. The learned potential PET-MAD ranked its faces and endings, and with D3 chose the arrangement, and but for magnetic metals and some other magnets set the film's thinning and inner displacements and each slab's far face, which DFT holds as they are. r²SCAN+rVV10 in our DFT code (PAW, 480 eV, dipole correction) relaxed up to 6 Å on each side of the interface, and the same atoms of each slab alone, for up to three pairs of endings. The values are those of the pair with the highest work of separation less the cost of its two cuts, which is the potential's less what the bare slabs gain in DFT. Band edges are those of the unstrained bulk crystals in HSE06, plus any spin–orbit shift from r²SCAN in VASP, lined up by the atoms' potentials in each slab's middle, and followed to the interface along any field there.", "check_against_measurements": {"summary": "The valence offsets were compared with published measurements on 103 pairs, whatever face was measured, and the conduction offsets on 40, many of them derived from measured gaps. They were 0.91 and 0.93 eV off (root mean square). Half of the valence offsets were within 0.38 eV, but 19 missed by over 1 eV, and the worst by 3.9 eV. Sorted afterwards, those with a face that is said to be made neutral by a partly filled plane, or with a warning of a field, did no better than predicting no change, and those with a gap of over 6 eV were about 1.2 eV off. The work and the dipole are unchecked. About a fifth of the library was added after this comparison: most of its magnets, ordered alloys and semimetals, every crystal of over 24 atoms, and those with Pr, Nd or a noble gas.", "properties": {"valence offset": {"bar": "missed, with a mean error in a change of 0.92 eV, against a bar of 0.35 and 1.76 for predicting no change", "least_change_taken_as_resolved": "0.95 eV"}, "conduction offset": {"bar": "missed, with a mean error in a change of 0.70 eV, against a bar of 0.35 and 1.42 for predicting no change", "least_change_taken_as_resolved": "0.95 eV"}}}, "warnings": ["Nothing tests how far the two crystals would react in time, or whether this interface could be grown. Other faces, endings or oxygen contents can give very different values."], "caution": "Some of these results are doubtful; see the notes after them.", "substrate": {"formula": "HfS3", "space_group": "P2_1/m", "lattice_lengths_A": [5.096, 3.591, 8.996], "face": "(001)", "cells_in_the_ending": 1, "outer_planes_before_relaxing": "S₂, Hf at 1.6 Å, S at 2.5 Å", "on_the_relaxed_bare_face": "each element's outermost atom lies at a depth of 0.0 Å for S and 1.6 Å for Hf", "hse06_gap_eV": 1.94, "r2scan_rvv10_gap_without_spin_orbit_coupling_eV": 1.41, "spin_orbit_coupling_included": true, "bare_ionisation_energy_eV": 6.54, "bare_electron_affinity_eV": 4.6}, "film": {"formula": "RuTe2", "space_group": "Pa-3", "lattice_lengths_A": [6.417, 6.417, 6.417], "face": "(110)", "cells_in_the_ending": 1, "outer_planes_before_relaxing": "Te, Ru₂Te₂ at 1.1 Å, Te₂ at 2.3 Å (the cut goes through a plane of Te₂, and leaves it partly filled, with Te)", "on_the_relaxed_bare_face": "each element's outermost atom lies at a depth of 0.0 Å for Te and 1.3 Å for Ru", "note": "The lattice lengths are the unstrained crystal's, and the bare levels the strained film's.", "hse06_gap_eV": 0.7, "r2scan_rvv10_gap_without_spin_orbit_coupling_eV": 0.26, "spin_orbit_coupling_included": true, "bare_ionisation_energy_eV": 5.53, "bare_electron_affinity_eV": 4.83}, "fit": "1 cell of RuTe₂(110) on 3 of HfS₃(001), with [001] along [1-10], in 54.9 Å² and 132 atoms; the film is strained by −2.7% and −3.1% in the plane and +2.0% along its normal", "values": {"valence_offset_eV": 0.98, "conduction_offset_eV": -0.25, "work_of_separation_J_per_m2": 0.28, "shortest_distance_across_A": 3.4, "interface_dipole_eV": -0.02, "alignment": "straddling (type I), with the lower conduction edge in RuTe₂ and the higher valence edge in RuTe₂"}, "standard_errors": {}, "definitions": {"valence_offset_eV": "The film's valence edge less the substrate's.", "conduction_offset_eV": "The film's conduction edge less the substrate's.", "work_of_separation_J_per_m2": "The energy to part the interface into two relaxed slabs, with the film still strained.", "shortest_distance_across_A": "The shortest distance between an atom of the substrate and one of the film.", "interface_dipole_eV": "How far joining raises the film's levels against the substrate's, from where a common vacuum level puts them."}, "search": ["the learned potential PET-MAD, with D3's dispersion, relaxed 32 placings, and has a work of separation of 0.31 J/m² for this one", "HfS₃ ends, before relaxing and in one cell of its face, in S₂, Hf at 1.6 Å, S at 2.5 Å", "RuTe₂ ends, before relaxing and in one cell of its face, in Te, Ru₂Te₂ at 1.1 Å, Te₂ at 2.3 Å (the cut goes through a plane of Te₂, and leaves it partly filled, with Te)"], "other_endings": [], "bonding": "shortest distance across 3.40 Å (Te–S, the film's atom first); contacts within 1.17 times their covalent radii and 0.7 Å of both atoms' shortest: none", "structure": {"cell_A": [[3.591, 5.096, 0.0], [-7.182, 5.096, 0.0], [0.0, 0.0, 64.0]], "symbols": "S S Hf S S Hf S S S S Hf S S Hf S S S S Hf S S Hf S S S S Hf S S Hf S S S S Hf S S Hf S S S S Hf S S Hf S S S S Hf S S Hf S S S S Hf S S Hf S S S S Hf S S Hf S S Te Ru Ru Te Te Te Te Ru Ru Te Te Te Te Ru Ru Te Te Te Te Ru Ru Te Te Te Te Ru Ru Te Te Te Te Ru Ru Te Te Te Te Ru Ru Te Te Te Te Ru Ru Te Te Te Te Ru Ru Te Te Te Te Ru Ru Te Te Te", "substrate_atoms": 72, "positions_from_the_learned_potential_A": [[-6.28, 4.94, 7.35], [-2.7, 7.01, 7.36], [-0.9, 5.97, 8.91], [-4.49, 3.43, 9.81], [-2.69, 5.97, 10.75], [-2.69, 8.52, 11.65], [-0.9, 7.48, 13.2], [-4.49, 4.45, 13.21], [-2.69, 6.12, 16.25], [-2.69, 8.19, 16.27], [-0.9, 7.15, 17.82], [-4.49, 4.6, 18.72], [-2.69, 7.15, 19.67], [-6.28, 4.6, 20.57], [-4.49, 3.56, 22.12], [-0.9, 5.63, 22.13], [-2.69, 7.3, 25.17], [-2.69, 9.37, 25.19], [-4.49, 3.23, 26.73], [-0.9, 5.78, 27.64], [-2.69, 8.32, 28.58], [-2.7, 5.77, 29.47], [-4.52, 4.77, 31.06], [-0.9, 6.82, 31.01], [0.9, 4.94, 7.35], [0.89, 1.92, 7.36], [-4.49, 5.97, 8.91], [-4.49, 8.52, 9.81], [-6.29, 5.97, 10.75], [0.9, 3.42, 11.65], [-4.49, 7.48, 13.2], [2.69, 4.45, 13.21], [-6.28, 6.12, 16.25], [0.9, 3.1, 16.27], [-4.49, 7.15, 17.82], [2.69, 4.6, 18.72], [0.9, 2.05, 19.67], [0.9, 4.6, 20.57], [-4.49, 8.65, 22.12], [-4.49, 5.63, 22.13], [0.9, 2.2, 25.17], [0.9, 4.28, 25.19], [-4.49, 8.33, 26.73], [-4.49, 5.78, 27.63], [0.9, 3.23, 28.58], [-6.28, 5.78, 29.47], [2.68, 4.73, 31.02], [-4.48, 6.84, 31.01], [-2.69, 4.94, 7.35], [-2.7, 1.92, 7.36], [-0.9, 0.88, 8.91], [-0.9, 3.43, 9.81], [0.9, 5.97, 10.75], [-2.69, 3.42, 11.65], [-0.9, 2.38, 13.2], [-0.9, 4.45, 13.21], [0.9, 6.12, 16.25], [-2.69, 3.1, 16.27], [-0.9, 2.05, 17.82], [-0.9, 4.6, 18.72], [-2.69, 2.05, 19.67], [-2.69, 4.6, 20.57], [-0.9, 3.56, 22.12], [2.69, 5.63, 22.13], [-2.69, 2.2, 25.17], [-2.69, 4.28, 25.19], [-0.9, 3.23, 26.73], [-0.89, 0.68, 27.63], [-2.69, 3.23, 28.59], [0.91, 5.78, 29.47], [-0.89, 4.74, 31.02], [-0.85, 1.7, 31.05], [-2.97, 6.82, 56.65], [-0.97, 5.9, 55.31], [-4.44, 8.33, 55.25], [-4.05, 3.44, 55.5], [-1.27, 3.33, 55.48], [1.39, 5.26, 54.38], [-5.89, 6.42, 54.4], [-4.51, 4.57, 53.12], [-0.89, 2.05, 53.11], [-2.22, 5.81, 53.11], [-3.19, 8.43, 53.07], [-3.16, 2.65, 52.0], [0.45, 3.94, 51.99], [-4.49, 8.4, 50.82], [-0.9, 5.85, 50.82], [-0.49, 0.78, 50.81], [-4.91, 5.83, 50.82], [-2.24, 7.77, 49.67], [-2.24, 3.95, 49.65], [-0.9, 2.03, 48.5], [-4.49, 4.58, 48.5], [1.38, 3.29, 48.51], [0.41, 5.88, 48.49], [-6.75, 5.21, 47.36], [-3.16, 6.48, 47.33], [-0.9, 5.85, 46.19], [-4.49, 8.4, 46.19], [-4.08, 3.33, 46.18], [-1.31, 3.28, 46.19], [1.35, 5.22, 45.04], [-5.83, 6.5, 45.02], [-4.5, 4.58, 43.87], [-0.9, 2.03, 43.87], [-2.21, 5.83, 43.88], [-3.18, 8.42, 43.86], [-3.16, 2.66, 42.73], [0.43, 3.93, 42.7], [-4.49, 8.4, 41.56], [-0.9, 5.85, 41.56], [-0.49, 0.78, 41.55], [-4.91, 5.83, 41.56], [-2.24, 7.77, 40.41], [-2.24, 3.95, 40.39], [-0.9, 2.03, 39.27], [-4.5, 4.58, 39.26], [1.39, 3.28, 39.24], [0.42, 5.87, 39.22], [-6.74, 5.23, 38.09], [-3.16, 6.48, 38.07], [-0.91, 5.84, 36.94], [-4.47, 8.42, 36.95], [-4.11, 3.32, 36.95], [-1.32, 3.27, 36.99], [1.29, 5.14, 35.64], [-5.79, 6.55, 35.72], [-4.47, 4.55, 34.75], [-0.95, 2.04, 34.82], [-2.14, 5.91, 34.57], [-3.18, 8.51, 34.56], [-2.81, 3.07, 33.53]], "relaxed_positions_A": [[-6.28, 4.94, 7.35], [-2.7, 7.01, 7.36], [-0.9, 5.97, 8.91], [-4.49, 3.43, 9.81], [-2.69, 5.97, 10.75], [-2.69, 8.52, 11.65], [-0.9, 7.48, 13.2], [-4.49, 4.45, 13.21], [-2.69, 6.12, 16.25], [-2.69, 8.19, 16.27], [-0.9, 7.15, 17.82], [-4.49, 4.6, 18.72], [-2.69, 7.15, 19.67], [-6.28, 4.6, 20.57], [-4.49, 3.56, 22.12], [-0.9, 5.63, 22.13], [-2.69, 7.3, 25.17], [-2.69, 9.37, 25.19], [-4.49, 3.23, 26.73], [-0.9, 5.78, 27.63], [-2.7, 8.32, 28.59], [-2.7, 5.77, 29.49], [-4.52, 4.74, 31.05], [-0.91, 6.83, 31.01], [0.9, 4.94, 7.35], [0.89, 1.92, 7.36], [-4.49, 5.97, 8.91], [-4.49, 8.52, 9.81], [-6.29, 5.97, 10.75], [0.9, 3.42, 11.65], [-4.49, 7.48, 13.2], [2.69, 4.45, 13.21], [-6.28, 6.12, 16.25], [0.9, 3.1, 16.27], [-4.49, 7.15, 17.82], [2.69, 4.6, 18.72], [0.9, 2.05, 19.67], [0.9, 4.6, 20.57], [-4.49, 8.65, 22.12], [-4.49, 5.63, 22.13], [0.9, 2.2, 25.17], [0.9, 4.28, 25.19], [-4.49, 8.33, 26.73], [-4.49, 5.78, 27.64], [0.9, 3.23, 28.59], [-6.29, 5.78, 29.49], [2.67, 4.74, 31.05], [-4.48, 6.82, 31.06], [-2.69, 4.94, 7.35], [-2.7, 1.92, 7.36], [-0.9, 0.88, 8.91], [-0.9, 3.43, 9.81], [0.9, 5.97, 10.75], [-2.69, 3.42, 11.65], [-0.9, 2.38, 13.2], [-0.9, 4.45, 13.21], [0.9, 6.12, 16.25], [-2.69, 3.1, 16.27], [-0.9, 2.05, 17.82], [-0.9, 4.6, 18.72], [-2.69, 2.05, 19.67], [-2.69, 4.6, 20.57], [-0.9, 3.56, 22.12], [2.69, 5.63, 22.13], [-2.69, 2.2, 25.17], [-2.69, 4.28, 25.19], [-0.9, 3.23, 26.73], [-0.9, 0.68, 27.63], [-2.69, 3.23, 28.59], [0.9, 5.78, 29.49], [-0.9, 4.75, 31.05], [-0.87, 1.72, 31.05], [-2.95, 6.84, 56.74], [-0.96, 5.92, 55.39], [-4.43, 8.35, 55.34], [-4.04, 3.46, 55.59], [-1.26, 3.35, 55.57], [1.4, 5.28, 54.47], [-5.87, 6.44, 54.49], [-4.49, 4.59, 53.21], [-0.88, 2.07, 53.2], [-2.21, 5.83, 53.2], [-3.18, 8.45, 53.16], [-3.14, 2.68, 52.09], [0.46, 3.96, 52.08], [-4.48, 8.42, 50.91], [-0.89, 5.87, 50.91], [-0.48, 0.8, 50.9], [-4.89, 5.85, 50.91], [-2.23, 7.79, 49.76], [-2.23, 3.97, 49.74], [-0.89, 2.05, 48.59], [-4.48, 4.6, 48.59], [1.39, 3.31, 48.6], [0.42, 5.9, 48.58], [-6.74, 5.23, 47.45], [-3.14, 6.5, 47.42], [-0.89, 5.87, 46.28], [-4.48, 8.42, 46.28], [-4.07, 3.35, 46.27], [-1.3, 3.3, 46.28], [1.36, 5.24, 45.13], [-5.82, 6.52, 45.11], [-4.48, 4.6, 43.96], [-0.89, 2.05, 43.96], [-2.2, 5.85, 43.97], [-3.17, 8.44, 43.95], [-3.14, 2.69, 42.82], [0.45, 3.95, 42.79], [-4.48, 8.42, 41.64], [-0.89, 5.87, 41.65], [-0.48, 0.8, 41.64], [-4.89, 5.85, 41.65], [-2.23, 7.79, 40.5], [-2.23, 3.97, 40.48], [-0.89, 2.05, 39.35], [-4.49, 4.61, 39.33], [1.41, 3.31, 39.33], [0.42, 5.89, 39.31], [-6.73, 5.25, 38.18], [-3.13, 6.5, 38.17], [-0.91, 5.85, 37.02], [-4.45, 8.45, 37.02], [-4.09, 3.32, 37.05], [-1.31, 3.26, 37.08], [1.26, 5.13, 35.66], [-5.75, 6.55, 35.85], [-4.44, 4.53, 34.86], [-0.91, 2.04, 34.9], [-2.11, 5.93, 34.66], [-3.17, 8.54, 34.68], [-2.83, 3.03, 33.67]], "largest_force_eV_per_A": 0.04}, "notes_on_the_results": {"warnings": ["Alone, the slab of RuTe₂ has states deep in its gap, as a face that isn't fully reconstructed does. Its bare levels, the dipole and the work may therefore be far from a real surface's, and so may the line-up where the crystals hardly bond.", "The joined cell has next to no gap in r²SCAN, so the offsets depend on how the states there are filled."]}, "run_times": ["structure search with the learned potential PET-MAD and D3 (132 atoms): 244 s on 16 vCPUs (AMD EPYC).", "r²SCAN+rVV10 potentials and edges of a bulk crystal in our DFT code, 2 runs (8 to 12 atoms): 7 to 9 s each on 16 vCPUs (AMD EPYC, Intel Xeon).", "HSE06 band edges of a bulk crystal in our DFT code, 2 runs (8 to 12 atoms): 13 to 16 s each on 16 vCPUs (Intel Xeon).", "r²SCAN+rVV10 relaxation of a slab in our DFT code, 3 runs (60 to 132 atoms): 82 to 781 s each on 16 vCPUs (AMD EPYC, Intel Xeon).", "r²SCAN+rVV10 single point of a slab in our DFT code, 3 runs (60 to 132 atoms): 63 to 263 s each on 16 vCPUs (AMD EPYC, Intel Xeon)."]}